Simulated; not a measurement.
{"series": "Adsorption of B2H6 on α-Al₂O₃(0001)", "what_changes": "how the surface is ended", "about": "These values are gathered from the members' own records, and the series may have further members that aren't given here. A pair of members is compared in the methods that have both. The methods disagree on it if two put it in opposite orders, each by more than any stated margin, and it's otherwise too close to tell if one is within that margin. Signs are counted likewise. A percentage is null where the mean size is within the margin. Agreement between methods doesn't show that they're right.", "quantities": [{"quantity": "adsorption energy, in eV", "methods_and_checks": ["Plane-wave PAW DFT, with one adsorbate in a periodic slab's cell. A learned potential proposed the poses, r²SCAN+rVV10 relaxed the best, and the other functionals took its lowest structure, which they relaxed again on metals and left as it was elsewhere, so another form may be lower in them. Each value is for the lowest structure found in which the adsorbate stays whole, counted from the clean slab and the free adsorbate, and is negative for binding. A member that reacted in every start, or in effect in its lowest structure, is missing. Reactions weren't searched for and no barrier was calculated, so a member with no remark on a lower product may be only metastable too. Members can also differ in their cell, as each one's coverage shows, and unlike surfaces in their slab's thickness and in how fully they're ended."], "members": [{"member": "bare α-Al₂O₃(0001)", "note": "0.7 per nm²; H partly bonded to the surface's Al at 1.90 Å; its class is unchecked against measurements", "r²SCAN+rVV10": -0.66, "rev-vdW-DF2": -0.6, "RPBE-D3": -0.61, "HSE06-D3": -0.72, "ωB97M-V": -0.63}, {"member": "fluorinated α-Al₂O₃(0001), with 15.3 bridging F per nm²", "note": "0.7 per nm²; no bond to the surface; its class is unchecked against measurements", "r²SCAN+rVV10": -0.21, "rev-vdW-DF2": -0.2, "RPBE-D3": -0.22, "HSE06-D3": -0.26, "ωB97M-V": -0.23}, {"member": "hydroxylated α-Al₂O₃(0001), with 15.3 bridging OH per nm²", "note": "0.7 per nm²; no bond to the surface; its class is unchecked against measurements", "r²SCAN+rVV10": -0.41, "rev-vdW-DF2": -0.38, "RPBE-D3": -0.44, "HSE06-D3": -0.44, "ωB97M-V": -0.42}], "agreement": {"margin": 0.05, "all methods": {"on_each_member's_sign": {"agree": 3, "disagree": 0}, "on_each_pair's_order": {"agree": 3, "disagree": 0}}, "rev-vdW-DF2 against r²SCAN+rVV10": {"on_each_member's_sign": {"agree": 3, "disagree": 0}, "on_each_pair's_order": {"agree": 3, "disagree": 0}, "mean_difference": 0.0333, "mean_absolute_difference_as_percent_of_the_mean_size": 7.8, "mean_absolute_difference_in_changes_between_members_as_percent_of_their_mean_size": 11.1}, "RPBE-D3 against r²SCAN+rVV10": {"on_each_member's_sign": {"agree": 3, "disagree": 0}, "on_each_pair's_order": {"agree": 3, "disagree": 0}, "mean_difference": 0.00333, "mean_absolute_difference_as_percent_of_the_mean_size": 7.0, "mean_absolute_difference_in_changes_between_members_as_percent_of_their_mean_size": 17.8}, "HSE06-D3 against r²SCAN+rVV10": {"on_each_member's_sign": {"agree": 3, "disagree": 0}, "on_each_pair's_order": {"agree": 3, "disagree": 0}, "mean_difference": -0.0467, "mean_absolute_difference_as_percent_of_the_mean_size": 10.9, "mean_absolute_difference_in_changes_between_members_as_percent_of_their_mean_size": 6.7}, "ωB97M-V against r²SCAN+rVV10": {"on_each_member's_sign": {"agree": 3, "disagree": 0}, "on_each_pair's_order": {"agree": 3, "disagree": 0}, "mean_difference": 0.0, "mean_absolute_difference_as_percent_of_the_mean_size": 4.7, "mean_absolute_difference_in_changes_between_members_as_percent_of_their_mean_size": 11.1}}}]}